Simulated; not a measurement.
{"series": "Adsorption of compounds of Mo on θ-TaN(0001), with a full layer of NH in the places of the next N", "what_changes": "the ligands", "about": "These values are gathered from the members' own records, and the series may have further members that aren't given here. A pair of members is compared in the methods that have both. The methods disagree on it if two put it in opposite orders, each by more than any stated margin, and it's otherwise too close to tell if one is within that margin. Signs are counted likewise. A percentage is null where the mean size is within the margin. Agreement between methods doesn't show that they're right.", "quantities": [{"quantity": "adsorption energy, in eV", "methods_and_checks": ["Plane-wave PAW DFT, with one adsorbate in a periodic slab's cell. A learned potential proposed the poses, r²SCAN+rVV10 relaxed the best, and the other functionals took its lowest structure, which they relaxed again on metals and left as it was elsewhere, so another form may be lower in them. Each value is for the lowest structure found in which the adsorbate stays whole, counted from the clean slab and the free adsorbate, and is negative for binding. A member that reacted in every start, or in effect in its lowest structure, is missing. Reactions weren't searched for and no barrier was calculated, so a member with no remark on a lower product may be only metastable too. Members can also differ in their cell, as each one's coverage shows, and unlike surfaces in their slab's thickness and in how fully they're ended."], "members": [{"member": "MoO2Cl2", "note": "1.1 per nm²; no bond to the surface; counted from a magnetic state of the clean slab, 0.07 eV below its first in r²SCAN+rVV10; its class is unchecked against measurements", "r²SCAN+rVV10": -0.92, "rev-vdW-DF2": -0.75, "vdW-DF2": -0.84}, {"member": "MoCl5", "note": "1.1 per nm²; hydrogen-bonded; counted from a magnetic state of the clean slab, 0.07 eV below its first in r²SCAN+rVV10; its class is unchecked against measurements; its own record has a doubt", "r²SCAN+rVV10": -2.09, "rev-vdW-DF2": -1.58, "vdW-DF2": -1.69}, {"member": "MoF6", "note": "1.1 per nm²; Mo bonded to the surface's Ta at 2.63 Å, hydrogen-bonded, with 3 Ta–N bonds of the slab opened, in effect an addition, in which its F atoms have largely pulled a Ta out of the surface; its class is unchecked against measurements", "r²SCAN+rVV10": -1.91, "rev-vdW-DF2": -0.97, "vdW-DF2": -2.4}, {"member": "Mo(CO)6", "note": "1.1 per nm²; no bond to the surface; its class is unchecked against measurements", "r²SCAN+rVV10": -0.46, "rev-vdW-DF2": -0.36, "vdW-DF2": -0.42}], "agreement": {"margin": 0.05, "all methods": {"on_each_member's_sign": {"agree": 4, "disagree": 0}, "on_each_pair's_order": {"agree": 5, "disagree": 1}}, "rev-vdW-DF2 against r²SCAN+rVV10": {"on_each_member's_sign": {"agree": 4, "disagree": 0}, "on_each_pair's_order": {"agree": 6, "disagree": 0}, "mean_difference": 0.43, "mean_absolute_difference_as_percent_of_the_mean_size": 32.0, "mean_absolute_difference_in_changes_between_members_as_percent_of_their_mean_size": 48.6}, "vdW-DF2 against r²SCAN+rVV10": {"on_each_member's_sign": {"agree": 4, "disagree": 0}, "on_each_pair's_order": {"agree": 5, "disagree": 1}, "mean_difference": 0.0075, "mean_absolute_difference_as_percent_of_the_mean_size": 18.8, "mean_absolute_difference_in_changes_between_members_as_percent_of_their_mean_size": 46.1}}}]}